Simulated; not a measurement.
{"formula": "Cu18Ga", "space_group": "R-3", "property": "plasma frequency and Fermi velocity", "method": {"name": "r²SCAN", "program": "The DFT code and BoltzTraP2 26.3.1", "known_error": "In our tests on 28 metals, its plasma frequencies missed the measured ones by 13% in the median and were mostly too high, most of all in the magnets Fe and FeSn, at 1.7 and 2.6 times the measured."}, "notes": ["BoltzTraP2 interpolated the bands from 13159 irreducible k-points. The sums over the Fermi surface are at 300 K, without spin–orbit coupling. The plasma frequency is Drude's, unscreened. All electrons are taken to have one mean free path λ, which isn't calculated. Correlations that make electrons heavier are left out."], "structure": {"cell": {"a": 11.072, "c": 6.222}, "sites": [["Cu", "18f", 0.0175, 0.1411, 0.6645], ["Cu", "18f", 0.0354, 0.2814, 0.3331], ["Cu", "18f", 0.0687, 0.561, 0.6664], ["Ga", "3a", 0, 0, 0]], "relaxed_in": "r²SCAN", "starting_structure": "a guess, made by putting other elements into another crystal's structure, and relaxing or resizing it with learned potentials"}, "values": {"plasma_frequency_eV": 7.39, "rms_fermi_velocity_1e5_m_per_s": 9.24, "resistivity_times_mean_free_path_1e-16_ohm_m2": 8.67, "lowest_plasma_frequency_eV": 7.03, "highest_plasma_frequency_eV": 7.57, "resistivity_times_mean_free_path_along_best_axis_1e-16_ohm_m2": 8.36, "resistivity_times_mean_free_path_along_worst_axis_1e-16_ohm_m2": 9.37}, "ground_state": {"method": "r²SCAN", "program": "dft", "energy_above_hull_meV_per_atom": 2, "magnetic_order": "none"}, "notes_on_the_results": {"notes": ["The plasma frequency is 7.57 eV in the ab plane and 7.03 along c, with a root mean square of 7.39. On their own k-mesh, these sums have 0.28 states per eV and atom at the Fermi level.", "The resistivity times λ is 8.36 × 10⁻¹⁶ Ω m² in the ab plane and 9.37 along c, with a harmonic mean of 8.67."]}, "run_times": {"this_property": ["r²SCAN single point with band energies, 55 runs (19 atoms, 224 k-points): from 23 s (bands at 69 k-points) to 2.0 min (bands at 424 k-points) on 16 vCPUs (Intel Xeon), summing to 67 min.", "BoltzTraP2, band interpolation and Boltzmann transport, 4 runs (19 atoms): from 8 s (8 bands, 69 irreducible k-points) to 23 s (9 bands, 1,483 irreducible k-points) on 4 vCPUs (AMD EPYC), summing to 56 s.", "BoltzTraP2, band interpolation and Boltzmann transport, 2 runs (19 atoms, 9 bands): 75 s (4,599 irreducible k-points) and 12 min (13,159 irreducible k-points) on 32 vCPUs.", "Together these used 25 vCPU-hours."]}}